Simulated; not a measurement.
{"property": "segregation of a dopant, solute or vacancy to a planar fault", "host": "CdTe", "host_structure": "zinc-blende", "fault": "intrinsic stacking fault on (1 1 1)", "guest": "In on a site of Cd, at a charge of +1", "series": ["Guests on sites of Cd at the intrinsic stacking fault on (1 1 1) in zinc-blende CdTe"], "definition": "A segregation energy is that of the cell with the guest at a site, less that with it at the reference, 8.1 Å from the fault's middle. A negative one means that the fault binds the guest. The cell has a uniform background of opposite charge, and no free carriers. The record is for this charge alone, which needn't be the stable one. The fault is polar: in r²SCAN an electron's potential energy steps by +0.015 eV across it, as the height rises towards the cation face. So a positive guest lies 0.015 eV higher anywhere below the fault, until free carriers screen the step. Its energies are shifted to count from the crystal on the other side, with the repeated cell's own field taken out. Every method takes r²SCAN's step, so they agree more than they otherwise would.", "method": "r²SCAN, with plane waves and PAW, in a fixed periodic cell of 120 sites, in which the faults lie 19 Å apart and the guest 16.1 Å from its images. The learned potential PET-MAD, which knows no charge, relaxed 20 starts, with the guest or its neighbours pushed off each site. r²SCAN relaxed every atom, from each ideal site, shaken and without symmetry. The plane waves faded out smoothly about a cutoff of 390 eV, with Gaussian smearing of 0.01 eV, and energies are taken to zero width. The k-mesh was 2×2×1, shifted off Γ. The DFT code's search for lower electronic states ran on each final structure, and included magnetic ones. HSE06 and PBEsol repeated the main sites as single points on r²SCAN's structures, at 300 and 300 eV. The structures were scaled by 0.990 for PBEsol, which brings the pure host to that functional's own volume. There is no spin–orbit coupling, and no vibration or temperature. Neighbours are listed out to 3.46 Å, or to 1.22 times the nearest one's distance if that is more.", "known_errors": "No segregation energy has been checked against a measurement. Wider or longer cells moved ten guests' energies by 0.003 eV (3%) on average, and at most by 0.019. A search with about three times the starts, and harder shakes, changed one of 32 cases drawn at random by over 0.01 eV: an interstitial H, by 0.08. None of those guests had a lone pair.", "segregation_energy_on_the_site_nearest_the_fault's_middle_eV": {"r2SCAN": 0.006, "HSE06": 0.007, "PBEsol": 0.005}, "agreement": "Every method is within 0.01 of zero.", "lowest_site_near_the_fault": {"height_ang": 4.27, "segregation_energy_eV": {"r2SCAN": 0.001, "HSE06": 0.0, "PBEsol": 0.002}}, "sites": [{"height_ang": 0.48, "segregation_energy_eV": {"r2SCAN": 0.006, "HSE06": 0.007, "PBEsol": 0.005}, "r2SCAN": {"without_the_guest": {"stacking": "hexagonal", "neighbours_ang": "4 Te at 2.842", "bader_charge_e": 0.63}, "neighbours_ang": "4 Te at 2.829", "move_off_the_site_ang": 0.0, "bader_charge_e": 0.87, "gap_on_a_mesh_that_misses_the_band_edges_eV": 1.89}}, {"height_ang": -3.32, "segregation_energy_eV": {"r2SCAN": 0.014, "HSE06": 0.016, "PBEsol": 0.013}, "r2SCAN": {"without_the_guest": {"stacking": "hexagonal", "neighbours_ang": "4 Te at 2.842", "bader_charge_e": 0.62}, "neighbours_ang": "4 Te at 2.830", "move_off_the_site_ang": 0.0, "bader_charge_e": 0.87, "gap_on_a_mesh_that_misses_the_band_edges_eV": 1.86}}, {"height_ang": 4.27, "segregation_energy_eV": {"r2SCAN": 0.001, "HSE06": 0.0, "PBEsol": 0.002}, "r2SCAN": {"without_the_guest": {"stacking": "cubic", "neighbours_ang": "4 Te at 2.840", "bader_charge_e": 0.62}, "neighbours_ang": "4 Te at 2.827", "move_off_the_site_ang": 0.0, "bader_charge_e": 0.87, "gap_on_a_mesh_that_misses_the_band_edges_eV": 1.88}}, {"height_ang": -7.11, "segregation_energy_eV": {"r2SCAN": 0.015}, "r2SCAN": {"without_the_guest": {"stacking": "cubic", "neighbours_ang": "4 Te at 2.839", "bader_charge_e": 0.62}, "neighbours_ang": "4 Te at 2.829", "move_off_the_site_ang": 0.0, "bader_charge_e": 0.87, "gap_on_a_mesh_that_misses_the_band_edges_eV": 1.84}}, {"height_ang": 8.05, "role": "the reference", "stands_at_eV": 0.0, "r2SCAN": {"without_the_guest": {"stacking": "cubic", "neighbours_ang": "4 Te at 2.839", "bader_charge_e": 0.62}, "neighbours_ang": "4 Te at 2.828", "move_off_the_site_ang": 0.0, "bader_charge_e": 0.87, "gap_on_a_mesh_that_misses_the_band_edges_eV": 1.84}}], "clean_fault_r2SCAN": {"energy_mJ_per_m2": 9.3, "expansion_along_the_normal_ang": 0.017, "volume_for_each_site_ang3": 35.28}, "perfect_crystal_r2SCAN": {"space_group": "F-43m (216)", "unstrained_cell_to_which_the_indices_refer": {"a_ang": 6.558, "b_ang": 6.558, "c_ang": 6.558, "alpha": 90.0, "beta": 90.0, "gamma": 90.0}, "bulk_modulus_at_fixed_shape_and_sites_GPa": 40, "unstrained_gap_eV": 1.17}, "structures_r2SCAN": {"about": "The atoms are those nearest the guest, in Å from it, with z along the fault's normal.", "cell_ang": [[13.911, -8.031, 0.0], [0.0, 16.063, 0.0], [0.0, 0.0, 18.946]], "at_a_height_of_0.48_ang": ["In 0.000 0.000 0.000", "Te -2.308 -1.333 -0.943", "Te 0.001 2.666 -0.943", "Te 2.309 -1.334 -0.944", "Te 0.001 0.000 2.832", "Cd -4.667 0.037 0.028", "Cd -2.365 4.023 0.028", "Cd -2.301 -4.062 0.029", "Cd 2.368 4.024 0.029", "Cd 4.668 0.036 0.027", "Cd 2.302 -4.062 0.027", "Cd -2.361 -1.362 3.794", "Cd -0.001 2.727 3.794", "Cd 2.363 -1.364 3.794", "Cd 0.000 2.669 -3.844", "Cd -2.312 -1.335 -3.844", "Cd 2.314 -1.336 -3.843", "Te 0.001 -0.001 -4.765"], "at_the_reference": ["In 0.000 0.000 0.000", "Te 0.000 -0.001 2.827", "Te -2.309 1.334 -0.944", "Te 2.310 1.333 -0.944", "Te 0.001 -2.667 -0.943", "Cd -2.362 -1.364 3.787", "Cd -2.363 -4.024 0.023", "Cd -4.667 -0.035 0.024", "Cd 0.000 2.728 3.787", "Cd 2.304 4.060 0.023", "Cd 2.363 -1.365 3.787", "Cd -2.301 1.329 -3.838", "Cd -2.303 4.060 0.024", "Cd 2.303 1.329 -3.838", "Cd 4.669 -0.036 0.024", "Cd 0.001 -2.659 -3.837", "Cd 2.366 -4.026 0.024"]}, "run_times": ["r²SCAN relaxation of the perfect crystal, in the DFT code (2 atoms): 9 s on 8 vCPUs (AMD EPYC).", "r²SCAN relaxation of a fault, with single points of it and of the perfect crystal, in the DFT code, 2 runs (10 to 28 atoms): 30 to 155 s each on 16 vCPUs (AMD EPYC).", "a search of a guest's sites and forms on the learned potential PET-MAD (120 atoms): 55 s on 16 vCPUs (Intel Xeon).", "r²SCAN runs of the wide cell without a guest, in the DFT code, 2 runs (120 atoms): 50 to 125 s each on 16 vCPUs (AMD EPYC, AMD EPYC 9755).", "r²SCAN relaxation and single point of a guest at one site, in the DFT code, 5 runs (120 atoms): 424 to 941 s each on 16 vCPUs (AMD EPYC, AMD EPYC 9755, Intel Xeon).", "HSE06 single points on r²SCAN's structures, in the DFT code (120 atoms): 82 s on one H100.", "PBEsol search for the perfect crystal's volume, in the DFT code (2 atoms): 4 s on 8 vCPUs (AMD EPYC).", "PBEsol single points on r²SCAN's structures, in the DFT code, 4 runs (120 atoms): 124 to 167 s each on 16 vCPUs (Intel Xeon 6975P-C)."]}